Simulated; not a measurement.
{"formula": "As8Se9", "space_group": "R-3m", "property": "orbital make-up of the electronic states", "method": {"name": "r²SCAN+rVV10, with Löwdin's projections of the states", "program": "our DFT code", "known_error": "In our tests on 61 crystals, our DFT code and VASP agreed within 0.05 eV on a centre and 1 point on a share nine times in ten, but another choice of orbitals often changes a share by 10 to 60% of itself, and typically moves a centre by 0.1 eV, or by 0.3 for an early metal's d and 0.7 for a metal's p."}, "notes": ["Our DFT code projects the states on free atoms' orbitals, made orthogonal by Löwdin's method, and our own script averages over energy, so counts and shares are approximate.", "A shell's centre is the mean energy of the middle 80% of its filled states, over all its element's atoms, and its marks are the means around their 10% and 90% points. Its count includes its share of the bonds, so a formally empty shell has one too.", "Energies are from the Fermi level, and states are counted down to −17 eV. A shell may have gaps between its marks, so its centre is a mean and needn't be a level. Weight in a distant band can pull a mark far out, and the centre too.", "Densities of states are of both spins, and are converged to about 5%, except beside narrow peaks and in dips. Those at the Fermi level are averaged over about 0.1 eV, so beside a steep edge they take in its tail.", "The rest of the states lies in shells that aren't named, such as most elements' outer s, or in no orbital, as between the atoms.", "These states are calculated without spin–orbit coupling, which would split Se 4p."], "caution": "The crystal's structure or ground state is in some doubt; see the notes after the results.", "structure": {"cell": {"a": 3.765, "c": 95.658}, "sites": [["As", "6c", 0, 0, 0.1163], ["As", "6c", 0, 0, 0.1735], ["As", "6c", 0, 0, 0.3517], ["As", "6c", 0, 0, 0.4131], ["Se", "3a", 0, 0, 0], ["Se", "6c", 0, 0, 0.0646], ["Se", "6c", 0, 0, 0.2352], ["Se", "6c", 0, 0, 0.2998], ["Se", "6c", 0, 0, 0.465]], "relaxed_in": "r²SCAN+rVV10", "starting_structure": "a guess, made by putting other elements into another crystal's structure, and relaxing or resizing it with learned potentials"}, "values": {"filled_shells": {"As 4s": {"electrons_per_atom": 1.9, "centre_eV": -11.02, "lower_mark_eV": -15.1, "upper_mark_eV": -3.1}, "As 4p": {"electrons_per_atom": 2.8, "centre_eV": null, "lower_mark_eV": null, "upper_mark_eV": -2.3}, "Se 4p": {"electrons_per_atom": 4.3, "centre_eV": -3.68, "lower_mark_eV": -7.6, "upper_mark_eV": -1.4}}, "states_at_the_fermi_level_per_eV_per_atom": 0.009, "mean_states_per_eV_per_atom_in_ranges_from_the_fermi_level": {"−1.5 to 0 eV": 0.27, "−0.3 to 0 eV": 0.024, "0 to 0.3 eV": 0.023, "0 to 1.5 eV": 0.52}, "shares_at_the_fermi_level_percent": {"As 4p": 64, "Se 4p": 19, "As 4s": 5, "the rest": 13}, "states_at_the_fermi_level_per_eV_per_atom_of_its_element": {"As 4s": 0.001, "As 4p": 0.012, "Se 4p": 0.003}}, "ground_state": {"method": "r²SCAN+rVV10", "program": "our DFT code", "energy_above_hull_meV_per_atom": 36, "magnetic_order": "none"}, "notes_on_the_results": {"notes": ["Part of As 4p lies far down, among the s bands, which pull its lower mark down to −11.3 eV, and can pull its centre too, which comes out at −4.88 eV, so neither is given as a value.", "Within 1.5 eV of the Fermi level the density of states, per eV and atom and averaged over about 0.1 eV, is highest (0.91) at +1.20 eV. Within 1.5 eV of the Fermi level it is lowest (0.008) at +0.05 eV.", "The remaining notes are on the crystal's structure and ground state.", "Another structure of this formula, one built by analogy with a form of As₈S₉, in space group P2/c, made of separate As₄Se₄ and As₄Se₅ groups, lies 14 meV per atom below the crystal.", "The ground state's bands, in r²SCAN+rVV10, touch or overlap only slightly, and that functional can close a real gap."]}, "run_times": {"this_property": ["Our DFT code, r²SCAN+rVV10 single point with density of states (17 atoms, 9×9×9 k-mesh, 20×20×20 k-mesh for the density of states): 3.5 min on 16 vCPUs (AMD EPYC)."]}}